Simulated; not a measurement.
{"property": "how strain changes a point defect's energies", "host": "β-Ga2O3", "formula": "Ga2O3", "defect": "a vacancy of O", "symbol": "v_O", "method": "Plane-wave PAW DFT, in a supercell of 170 sites with one k-point away from Γ, Gaussian smearing of 0.01 eV and no symmetry, at 0 K and without vibrations, dispersion or spin–orbit coupling. Each charge starts from its own lowest site, structure and spin, which a search of many sites, rebonded shapes and random moves had found in r²SCAN and HSE06, without strain and with an older build. HSE06 relaxed the atoms to 0.005 eV/Å without strain, and to 0.01 at each strain of the series. DD-r²SCAN and r²SCAN each moved the atoms again, without strain. Each method has its own lattice and elastic constants, and its cutoff's middle is 510 eV in HSE06, 570 eV in DD-r²SCAN and 570 eV in r²SCAN. DD-r²SCAN is a dielectric-dependent global hybrid on r²SCAN, whose 26.5% of exact exchange is the inverse of r²SCAN's optical permittivity. G₀W₀ gives only the slope of the host's gap, on r²SCAN's orbitals and lattice and among 4×2×2 k-points, and warned that its gap or screening isn't converged. Each relaxed cell was searched for lower electronic states. A strained one starts from the unstrained structure and magnetic order, so another form may come lower under strain. Dipoles come from the stress less the perfect supercell's, averaged over the defect's own symmetry. Charged formation energies have Kumagai and Oba's correction, with r²SCAN's static permittivity and its slope in the strain. Their dipoles take the band edge's own slope, in place of the program's estimated offset.", "known_error": "Against measurements, and as a share of their mean size, HSE06 missed the volumes of 12 dopants in Si, Ge, GaAs and diamond by 20% on average, the pressure shifts of 16 levels in Si, Ge, GaAs and InP by 19%, and the traceless dipoles of 6 defects in Si and diamond by 26%, with every clear sign right. Most of those levels' shifts are largely the band's own. No other host was checked, and so no oxide or nitride.", "definitions": "Strain and stress are positive in tension. The conventional cell's a lies along x and its b in the plane of x and y, and tensors are listed as xx, yy, zz, yz, xz and xy. The elastic dipole is minus the formation energy's slope in the strain, with the atoms' chemical potentials fixed. The relaxation volume is that energy's slope in the pressure, where 1 Å³ is 6.24 meV/GPa. It's the crystal's change of volume at a fixed number of sites. An atom's listed neighbours are only its nearest, and may leave out bonds that are over about a tenth longer. So these volumes and the series leave out the new site that a vacancy's atom may take elsewhere, which its formation volume and enthalpy would include. A charged defect's values depend on where its electrons go, and have the Fermi level tied to the valence band's top unless they name the conduction band. Where a strain splits either edge, dipoles and slopes take its mean, while the series takes the highest valence state and the lowest conduction one. Under biaxial strain the crystal is a film on the named plane with a free face, and under uniaxial stress a bar along the named direction with free sides, both by linear elasticity. The values hold only for the printed form and its copies under the host's symmetry. Any form on an unlike site or along an unlike bond wasn't strained, though it can lie close in energy and have slopes of the other sign.", "notes": [], "host_crystal": {"space_group": "C2/m", "a_b_c_Å": {"HSE06": [12.279, 3.042, 5.808], "DD-r²SCAN": [12.163, 3.017, 5.77], "r²SCAN": [12.256, 3.04, 5.809]}, "β_in_HSE06_degrees": 103.8, "volume_per_atom_Å3": {"HSE06": 10.53, "DD-r²SCAN": 10.28, "r²SCAN": 10.51}, "bulk_modulus_GPa": {"HSE06": 181, "DD-r²SCAN": 197, "r²SCAN": 181}, "elastic_constants_in_HSE06_GPa": {"C11": 246, "C12": 127, "C13": 135, "C15": -19, "C22": 357, "C23": 81, "C25": 14, "C33": 358, "C35": 8, "C44": 52, "C46": 18, "C55": 76, "C66": 99}, "band_gap_eV": {"HSE06": 4.19, "DD-r²SCAN": 5.74, "r²SCAN": 3.02}, "gap_under_pressure_meV_per_GPa": {"HSE06": 46.3, "DD-r²SCAN": 44.7, "r²SCAN": 45.0, "G₀W₀": 53.8}, "dipole_to_add_per_unit_charge_for_the_conduction_band_in_HSE06_eV": [8.4, 7.8, 9.0, 0.0, -0.6, 0.0]}, "states": [{"charge": 2, "net_spin_μB": 0, "structure_in_HSE06": {"point_group_within_0.1_Å": "m", "in_words": "One Ga lies between the sites, with 3 O at 1.79 to 1.80 Å and 1 O at 2.04 Å. A site of Ga, which in the perfect crystal has 4 neighbours at a mean 1.84 Å, is empty, with 3 O at 1.86 to 1.88 Å from its middle. A site of O, which in the perfect crystal has 4 neighbours at a mean 2.01 Å, is empty, with 3 Ga at 2.23 to 2.30 Å from its middle. The host's other largest moves are O by 0.34 Å.", "nearest_atoms_Å": ["Ga -1.02 0.01 0.80", "O -1.14 -1.54 -0.13", "O 0.22 0.01 2.09", "O -1.14 1.55 -0.13", "O -3.06 0.00 0.84", "Ga 3.30 0.00 -0.31", "Ga 1.38 1.68 -2.60", "Ga 1.39 -1.68 -2.61"]}, "Bader_charges_and_volumes_in_HSE06": "Ga +1.95 e and 8.4 Å³; the perfect host's Ga +2.01 e and 7.7 Å³; the perfect host's O -1.34 e and 12.4 Å³", "elastic_dipole_eV": {"HSE06": [4.2, 5.8, 9.2, 0.0, -1.4, 0.0], "DD-r²SCAN": [4.3, 6.2, 9.4, 0.0, -1.2, 0.0], "r²SCAN": [3.2, 5.3, 9.1, 0.0, -1.5, 0.0]}, "relaxation_volume_Å3": {"HSE06": 5.3, "DD-r²SCAN": 5.0, "r²SCAN": 4.7}, "relaxation_volume_with_the_Fermi_level_at_the_conduction_band_Å3": {"HSE06": 20.1, "DD-r²SCAN": 19.3, "r²SCAN": 19.1}, "slopes_of_the_formation_energy": {"meV_per_%_of_biaxial_strain": {"(0 0 1)": {"HSE06": -42, "DD-r²SCAN": -43, "r²SCAN": -26}}, "meV_per_%_of_strain_under_uniaxial_stress": {"[1 0 0]": {"HSE06": 9, "DD-r²SCAN": 10, "r²SCAN": 19}}}}, {"charge": 0, "net_spin_μB": 0, "structure_in_HSE06": {"point_group_within_0.1_Å": "m", "in_words": "A site of O, which in the perfect crystal has 3 neighbours at a mean 1.87 Å, is empty, with 2 Ga at 1.59 Å and 1 Ga at 2.12 Å from its middle.", "nearest_atoms_Å": ["Ga -0.94 1.26 -0.27", "Ga -0.94 -1.26 -0.28", "Ga 2.08 0.00 0.36"]}, "elastic_dipole_eV": {"HSE06": [0.9, -9.9, -1.1, 0.0, 0.7, 0.0], "DD-r²SCAN": [0.4, -10.6, -1.5, 0.0, 0.8, 0.0], "r²SCAN": [0.4, -10.0, -1.3, 0.0, 0.7, 0.0]}, "relaxation_volume_Å3": {"HSE06": -2.4, "DD-r²SCAN": -2.6, "r²SCAN": -2.7}, "slopes_of_the_formation_energy": {"meV_per_%_of_biaxial_strain": {"(0 0 1)": {"HSE06": 83, "DD-r²SCAN": 91, "r²SCAN": 86}}, "meV_per_%_of_strain_under_uniaxial_stress": {"[1 0 0]": {"HSE06": -44, "DD-r²SCAN": -42, "r²SCAN": -40}}}}], "levels": [{"transition": "(+2/0)", "notes": ["These charges' lowest forms are different centres, on unlike sites. So this level and its shifts hold only if the defect can move from one to the other."], "above_the_valence_band_eV": {"HSE06": 2.77, "DD-r²SCAN": 3.43, "r²SCAN": 1.8}, "growth_of_its_distance_from_the_valence_band_meV_per_GPa": {"HSE06": -24, "DD-r²SCAN": -24, "r²SCAN": -23}, "growth_of_its_distance_from_the_conduction_band_meV_per_GPa": {"HSE06": 70, "DD-r²SCAN": 69, "r²SCAN": 68}}], "agreement_of_the_methods": "Each of the defect's volumes and slopes has 3 methods. Of the 9 that aren't close to zero, they agree on every sign, and their range is a median 9% of the largest size. They agree on the order of the charges' volumes.", "series_in_HSE06": {"hydrostatic_pressure": {"volume_change_%": [-1.5, 0.0, 1.5], "pressure_GPa": [2.8, 0.0, -2.63], "band_gap_eV": [4.316, 4.19, 4.065], "charge_+2": {"change_in_formation_energy_meV": [87, 0, -96], "the_same_at_the_conduction_band_meV": [339, 0, -347], "mean_distance_from_an_empty_site_of_O_to_its_neighbours_less_any_that_has_left_its_site_Å": [2.262, 2.279, 2.296]}, "charge_0": {"change_in_formation_energy_meV": [-47, 0, 36], "mean_distance_from_an_empty_site_of_O_to_its_neighbours_Å": [1.747, 1.769, 1.791]}, "(+2/0)_between_different_centres_above_the_valence_band_eV": [2.704, 2.771, 2.837]}, "biaxial_strain_on_(0 0 1)": {"strain_%": [-2.0, -1.0, 0.0, 1.0, 2.0], "stress_GPa": [-7.17, -3.62, 0.0, 3.62, 7.17], "volume_change_per_unit_strain": 1.39, "band_gap_eV": [4.386, 4.293, 4.19, 4.038, 3.861], "rise_of_the_valence_top_beyond_its_mean_slope_meV": [-2, -1, 0, 41, 98], "charge_+2": {"change_in_formation_energy_meV": [24, 26, 0, 28, 63], "the_same_at_the_conduction_band_meV": [416, 232, 0, -277, -595], "mean_distance_from_an_empty_site_of_O_to_its_neighbours_less_any_that_has_left_its_site_Å": [2.243, 2.261, 2.279, 2.296, 2.313]}, "charge_0": {"change_in_formation_energy_meV": [-184, -88, 0, 76, 138], "mean_distance_from_an_empty_site_of_O_to_its_neighbours_Å": [1.722, 1.745, 1.769, 1.794, 1.819]}, "(+2/0)_between_different_centres_above_the_valence_band_eV": [2.667, 2.714, 2.771, 2.795, 2.809]}, "uniaxial_stress_along_[1 0 0]": {"strain_%": [-1.0, 0.0, 1.0], "stress_GPa": [-1.6, 0.0, 1.59], "volume_change_per_unit_strain": 0.39, "band_gap_eV": [4.221, 4.19, 4.157], "charge_+2": {"change_in_formation_energy_meV": [-13, 0, 9], "the_same_at_the_conduction_band_meV": [48, 0, -57], "mean_distance_from_an_empty_site_of_O_to_its_neighbours_less_any_that_has_left_its_site_Å": [2.274, 2.279, 2.284]}, "charge_0": {"change_in_formation_energy_meV": [41, 0, -48], "mean_distance_from_an_empty_site_of_O_to_its_neighbours_Å": [1.752, 1.769, 1.786]}, "(+2/0)_between_different_centres_above_the_valence_band_eV": [2.798, 2.771, 2.742]}}, "run_times": ["HSE06 relaxation and search for lower states of the perfect supercell, in the DFT code (170 atoms): 29 s on one H200.", "HSE06 relaxation and search for lower states, in the DFT code, 2 runs (169 atoms): 29 to 35 s each on one H200.", "HSE06 relaxations and searches for lower states under strain of the perfect supercell, in the DFT code, 2 runs (170 atoms): 53 to 57 s each on one H200.", "HSE06 relaxations and searches for lower states under strain of the perfect supercell, in the DFT code (170 atoms): 91 s on one H100.", "HSE06 relaxations and searches for lower states under strain, in the DFT code (169 atoms): 182 s on one H100.", "HSE06 relaxations and searches for lower states under strain, in the DFT code (169 atoms): 178 s on one H200.", "DD-r²SCAN relaxation and search for lower states of the perfect supercell, in the DFT code (170 atoms): 42 s on one H200.", "DD-r²SCAN relaxation and search for lower states, in the DFT code, 2 runs (169 atoms): 42 to 55 s each on one H200.", "r²SCAN relaxation and search for lower states of the perfect supercell, in the DFT code (170 atoms): 139 s on 8 vCPUs (AMD EPYC).", "r²SCAN relaxation and search for lower states, in the DFT code, 2 runs (169 atoms): 125 to 126 s each on 8 vCPUs (AMD EPYC)."]}